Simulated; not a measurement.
{"formula": "YNi4Rh", "space_group": "Cmmm", "property": "magnetocrystalline anisotropy and orbital moments", "method": {"name": "r²SCAN with spin–orbit coupling, in the projected form, by second variation, summed by tetrahedra, without the spins' canting", "program": "dft", "known_error": "On 20 ferromagnetic metals in our tests, given their measured structures and orders, it had the measured easy direction for 16 and the anisotropy constant within a factor of two for 10, but another order can reverse its sign. r²SCAN has no unique form for spins that can tilt. On 60 random magnets with small cells, in the DFT code but with smearing, older PAW data and coarser k-meshes, the spin–orbit part in its multicollinear form, which we trust less, differed from the projected form's by a median of 21%, and had the other sign for 6."}, "notes": ["The anisotropy field is 2K/M, the magnetic hardness is √(K/μ₀M²), and the bound on the energy product is for a coercivity as large as that field.", "The anisotropy is for 0 K, and includes the dipolar energy. We haven't tested the orbital moments against measurements.", "An element's sites are numbered as they come in the structure.", "The remaining notes are on the crystal's structure and ground state.", "r²SCAN can give a metal moments that are too large, or that the real one lacks, and can choose the wrong order."], "structure": {"cell": {"a": 4.794, "b": 8.817, "c": 3.96}, "sites": [["Y", "2a", 0, 0, 0], ["Ni", "4f", 0.25, 0.25, 0.5], ["Ni", "4i", 0, 0.3212, 0], ["Rh", "2c", 0.5, 0, 0.5]], "relaxed_in": "r²SCAN", "starting_structure": "a guess, made by putting other elements into another crystal's structure, and relaxing or resizing it with learned potentials"}, "values": {"anisotropy_constant_MJ_per_m3": 0.53, "anisotropy_energy_meV_per_magnetic_atom": 0.055, "easy_axis": "c", "hard_axis": "b", "direction_is_clear_of_the_k_point_error": true, "anisotropy_field_T": 4.3, "magnetic_hardness_parameter": 2.61, "bound_on_the_energy_product_kJ_per_m3": 19, "spin_magnetisation_T": 0.31, "orbital_moments_μB": {"spins along c": {"Y": -0.004, "Ni1": 0.042, "Ni2": 0.033, "Rh": 0.033}, "spins along a": {"Y": -0.004, "Ni1": 0.039, "Ni2": 0.039, "Rh": 0.028}}}, "ground_state": {"method": "r²SCAN", "program": "dft", "energy_above_hull_meV_per_atom": 10, "magnetic_order": "ferromagnetic"}, "notes_on_the_results": {"notes": ["Spin–orbit coupling is added to the collinear state by second variation. In r²SCAN the spin moments within atomic spheres are Y −0.07, Ni1 0.62, Ni2 0.51, Rh 0.38 μB. The magnetic atoms are taken to be those of Ni1, Ni2 and Rh.", "The easiest direction is c. Spins along a cost 0.055 meV per magnetic atom more, and along b, the hardest, 0.094. The barrier between the first two is K = 0.53 MJ/m³, to within about 0.06 from the k-points and how they are summed.", "In meV per magnetic atom, the energy along a less that along c is made of +0.059 from spin–orbit coupling in second variation with smearing, −0.004 from removing the smearing and +0.001 from the dipolar fields between the atoms (without a sample's shape). Half the change in each element's spin–orbit energy is Y +0.001, Ni −0.001, Rh +0.058. That splits what two elements cause together equally between them, and would add up to the first part if second order were exact.", "Orbital moments are means over a site's atoms, projected on orthogonalised (Löwdin) atomic orbitals, in second variation, and positive where parallel to the atom's spin.", "The dipolar part is summed over the spin density of the run without spin–orbit coupling. It leaves out each atom's field on itself, taking an atom to be all the points that lie nearest to it.", "In its projected form, r²SCAN sees the spin density only along the direction that is being tested, so a tilt of the spins away from that direction has no exchange field. Symmetry lets the spins cant when they lie along some of these directions. The projected form leaves out the energy of that canting, which can exceed the whole anisotropy, and reverse its sign.", "The finest k-mesh has 4,096 points. The directions' energies are summed on it by tetrahedra, which have no smearing but converge more slowly with the k-mesh. The density, the spin and orbital moments and the elements' shares have a Gaussian smearing of 0.1 eV. The PAW data and the cutoff, of 528 eV, are the defaults of the DFT code."]}, "run_times": {"this_property": ["r²SCAN single point (6 atoms, 512 k-points, spin-polarised): 20 s on 4 vCPUs (Intel Xeon).", "NumPy and SciPy, dipolar sum over the spin density: 3 s on 4 vCPUs (Intel Xeon).", "r²SCAN single point with force-theorem magnetic anisotropy, continued from the converged state (6 atoms, 512 k-points, 4,096-point k-mesh for the non-self-consistent bands, spin-polarised): 3.5 min on 4 vCPUs (Intel Xeon).", "Together these used 15 vCPU-minutes."]}}